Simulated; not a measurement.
{"title": "Diffusion of Fe through ordered TiTaN₂, as an interstitial", "series": ["Fe in conducting nitrides, between the sites", "Guests in ordered TiTaN₂, between the sites"], "method": "Plane-wave PAW DFT in our DFT code, in a neutral periodic cell of the ideal crystal, of fixed size, at 0 K, with no zero-point energy or spin–orbit coupling. The learned potential PET-OMat-S 1.0 proposed starting structures, and gives none of the values. r²SCAN relaxed them with quicker settings: a 2×2×2 k-mesh, a smearing of 0.2 eV, coarser grids, larger cores for a host's late metals, and plane waves that fade out around 390 eV. r²SCAN's energies are single points at those structures, on a 6×6×6 mesh (interpolated from a coarser one) with that cutoff at 510 eV and a search for lower electronic and magnetic states, and are extrapolated from a smearing of 0.1 eV to none. PBEsol, RPBE and optB86b-vdW gave single points on the coarse mesh, with spin only where r²SCAN has moments and with those structures stretched to each one's own lattice, and take r²SCAN's correction for the mesh. Tantalum has 13 valence electrons.", "search": "The potential found 9 forms and tried 38 paths between them. r²SCAN then made 12 relaxations, screened the saddles that could matter by single points, and made 5 climbing-image elastic bands, from bent starts. No saddle's vibrations were calculated. The search lets the guest push out a host atom that stays near, but adds no other defect to the ideal crystal. This is diffusion through the perfect lattice, while in a real film grain boundaries are often much faster.", "definitions": "The migration barrier is the highest saddle of the lowest path found on which the guest can travel without end, over the defect's lowest form. The highest saddle over the guest's own element is the solution energy plus the barrier. The guest comes from body-centred cubic Fe, whose atoms' moments, in μB, are 2.6 in r²SCAN, 2.1 in PBEsol, 2.2 in RPBE and 2.1 in optB86b-vdW. A relaxation volume is by how much the defect would swell the crystal at a fixed shape (which the bulk modulus also assumes), and directions are on the conventional cell's three axes.", "known_errors": "Interstitials' barriers in compounds haven't been checked against measurements. In tests, a final mesh 1.6 times as dense moved 9 barriers by 0.01 eV on average (0.4% of their size, and 0.03 eV at most), and 21 vacancies' formation energies by 0.03 eV on average (1.4% of their size, and 0.13 eV at most). Cells of twice the size moved 14 barriers by 0.09 eV on average (3.0% of their size, and 0.39 eV at most), and 12 vacancies' formation energies by 0.07 eV on average (2.3% of their size, and 0.29 eV at most). VASP in our DFT code's place moved 7 barriers by 0.01 eV on average (0.3% of their size, and 0.02 eV at most), and 4 vacancies' formation energies by 0.01 eV on average (0.3% of their size, and 0.02 eV at most). The search can miss a lower path or form. Of 53 routes that a test searched again, twice as hard and with other potentials, 4 ended with a saddle or a resting form over 0.1 eV lower, and 2 with one that much higher, by up to 23% of the barrier. ", "host": {"name": "ordered TiTaN₂", "structure": "rock salt with its two metals in the γ-LiFeO₂ order, as a model of the random alloy", "space_group": "I4_1/amd (141)", "r²SCAN lattice constants, Å": [4.319, 4.319, 8.647], "r²SCAN bulk modulus, GPa": 322, "supercell": "128 sites, at least 12.22 Å from their images", "formation energy, eV per atom": {"r²SCAN": -1.5, "PBEsol": -1.53, "RPBE": -1.12, "optB86b-vdW": -1.53}, "r²SCAN mean Bader charges, e": {"Ti": 1.74, "Ta": 2.06, "N": -1.9}}, "values": {"migration barrier, eV": {"r²SCAN": 0.71, "PBEsol": 0.64, "RPBE": 0.63, "optB86b-vdW": 0.63}, "solution energy, eV": {"r²SCAN": 5.88, "PBEsol": 5.7, "RPBE": 5.47, "optB86b-vdW": 5.55}, "highest saddle over the guest's own element, eV": {"r²SCAN": 6.59, "PBEsol": 6.34, "RPBE": 6.1, "optB86b-vdW": 6.18}, "directions": "That barrier is for travel along [0 1 0] or any equivalent.", "migration barrier in all three dimensions, eV": {"r²SCAN": 0.79, "PBEsol": 0.64, "RPBE": 0.69, "optB86b-vdW": 0.65}, "agreement": "r²SCAN, PBEsol, RPBE and optB86b-vdW put the migration barrier from 0.63 to 0.71 eV, a spread of 11% of r²SCAN's value."}, "rates": {"about": "Each is log₁₀ of a rate in s⁻¹, as ν exp(−E/kT) with that functional's energy. ν is 4.4 THz, the frequency in a sine-shaped well of the limiting hop's r²SCAN height, length and mass. That leaves out the entropy and the number of equivalent hops, which can add two or more decades, and an error of 0.1 eV is 0.75 decades at 400 °C.", "one interstitial's passages over the highest saddle": {"100 °C": {"r²SCAN": 3.1, "PBEsol": 4.0, "RPBE": 4.1, "optB86b-vdW": 4.1}, "400 °C": {"r²SCAN": 7.3, "PBEsol": 7.8, "RPBE": 7.9, "optB86b-vdW": 7.9}, "800 °C": {"r²SCAN": 9.3, "PBEsol": 9.6, "RPBE": 9.7, "optB86b-vdW": 9.7}}}, "the lowest form, in r²SCAN": {"form": "The guest lies off the sites, 1.29 Å from the nearest.", "guest's nearest atoms' distances, Å": {"N": [1.86, 1.86, 2.06], "Ti": [1.94, 2.24]}, "guest's Bader charge, e": 0.19, "guest's Bader volume, Å³": 9.0, "guest's moment, μB": 0.0, "relaxation volume, Å³": 16.2, "atoms around the guest (x y z from it, Å)": "N 0.37 -0.98 -1.53; N 0.38 1.56 0.93; Ti 0.74 -1.24 1.29; N -1.68 -0.83 0.86; Ti 0.56 1.56 -1.50; Ta -1.84 -0.95 -1.38; Ta -1.83 1.41 0.95; N -1.71 1.29 -1.29; Ta 2.47 -0.77 -1.17; Ta 2.51 1.22 0.80; N 2.71 -0.95 1.01; N 2.64 1.36 -1.38; N 0.41 -3.16 0.89; N 0.43 -0.86 3.18; Ti 0.51 -3.07 -1.28; Ta 0.47 1.40 3.11"}, "the highest saddle, in r²SCAN": {"on a hop in which": "the guest moves 1.69 Å", "guest's nearest atoms' distances, Å": {"N": [1.83, 1.83], "Ti": [1.85], "Ta": [2.29]}, "guest's Bader charge, e": 0.03, "guest's Bader volume, Å³": 9.4, "guest's moment, μB": 0.0, "relaxation volume, Å³": 16.9, "atoms around the guest (x y z from it, Å)": "N 0.00 -0.90 1.59; N 0.00 1.61 -0.86; Ti 0.00 -1.34 -1.28; Ta 0.01 1.59 1.65; N 2.16 -0.96 -0.89; N -2.17 -0.95 -0.89; Ta 2.13 1.29 -0.72; Ti 2.12 -0.74 1.31; Ta -2.14 1.30 -0.72; Ti -2.12 -0.75 1.31; N -2.16 1.37 1.47; N 2.18 1.38 1.47; N 0.00 -0.83 -3.15; Ti -0.01 1.34 -3.00; N 0.00 -3.22 -0.76; Ta 0.00 -3.09 1.48"}, "path": {"about": "Energies here are r²SCAN's with the quicker settings, over form A, which is the lowest with the final ones. These hops can be repeated without end, and each round advances the guest by 2.16 Å along [0 1 0] on average.", "forms": {"A": {"energy, eV": 0.0, "form": "The guest lies off the sites, 1.29 Å from the nearest."}}, "hops": [{"from": "A", "to": "A", "in which": "the guest moves 0.63 Å", "top, eV": 0.16}, {"from": "A", "to": "A", "in which": "the guest moves 1.69 Å", "top, eV": 0.72}]}, "run_times": ["r²SCAN relaxation of the perfect supercell, in our DFT code (128 atoms): 82 s on 16 vCPUs (AMD EPYC).", "r²SCAN single points at the full cutoff, on the fine mesh with a search for lower electronic states, and on the coarse mesh, in our DFT code (128 atoms): 733 s on 32 vCPUs (AMD EPYC).", "single points in PBEsol, RPBE, optB86b-vdW, in our DFT code (128 atoms): 118 s on 8 vCPUs (AMD EPYC).", "relaxations of a reference crystal or molecule in each functional, in our DFT code, 10 runs (1 to 8 atoms): 5 to 110 s each on 8 vCPUs (AMD EPYC).", "a search for forms and paths with the learned potential PET-OMat-S 1.0, which only proposes structures (129 atoms): 955 s on 8 vCPUs (AMD EPYC).", "a stretch of the search for the lowest path, which is many r²SCAN relaxations and elastic bands, in our DFT code (129 atoms): 205 s on one H100.", "r²SCAN single points at the full cutoff, on the fine mesh with a search for lower electronic states, and on the coarse mesh, in our DFT code, 3 runs (129 atoms): 45 to 59 s each on one H100.", "single points in PBEsol, RPBE, optB86b-vdW, in our DFT code (129 atoms): 31 s on one H100."]}